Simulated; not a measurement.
{"series": "Reactions with Si2H6 in the gas: silylation, by its Si–SiH3, at a precursor's F", "what_changes": "the precursor, which may be a fragment of one or the product of its earlier exchanges, and may never have been made", "about": "These values are gathered from the members' own records, and the series may have further members that aren't given here. A pair of members is compared in the methods that have both. The methods disagree on it if two put it in opposite orders, each by more than any stated margin, and it's otherwise too close to tell if one is within that margin. Signs are counted likewise. A percentage is null where the mean size is within the margin. Agreement between methods doesn't show that they're right.", "quantities": [{"quantity": "the reaction's enthalpy at 298 K, in kJ/mol", "methods_and_checks": ["Single points in def2-TZVPD in PySCF, on ωB97X-D3(BJ) structures (or in a few cases ωB97X-V's) that the learned potential OrbMol-v2 proposed, with harmonic thermal terms. Each is one reaction of free molecules in the gas, which was listed by rule, and the pair may react faster in another way. Against measurements on small molecules, ωB97M-V missed three of our five marks. Its reaction enthalpies are off by 7 kJ/mol on average (8%) in 27 cases with no transition metal, which passed, and by 20 (24%) in 14 with one, which missed. Its 16 rates of abstraction are off threefold on average, which passed. Its 12 other rates are off twentyfold, and their changes between like cases by 106%, which missed. The worst are its only two of transition metals: Ti(NMe2)4 with NH3 is ten million times too slow, for no known reason, and Fe(CO)4 with H2, which changes spin, 20,000 times too fast. Its 20 activation energies are off by 7 kJ/mol (42%), which missed. In that order CCSD(T), which lacks that Ti case, is off by 6%, 16%, elevenfold, eightfold and 21%. Four more cases have no calculated rate. Nearly all the rates are of silanes and germanes, and none is of Mo, W, Ru, Rh or Ir, nor of an exchange between centres, a silylation, an addition to an oxo or a transfer of O."], "members": [{"member": "AlF3 + Si2H6 → Al(SiH3)F2 + SiH3F", "ωB97M-V": 34.6, "PW6B95-D3(BJ)": 34.4, "PBE0-D3(BJ)": 36.8, "r²SCAN-D4": 40.6}, {"member": "GaF3 + Si2H6 → Ga(SiH3)F2 + SiH3F", "ωB97M-V": -100.8, "PW6B95-D3(BJ)": -97.2, "PBE0-D3(BJ)": -89.8, "r²SCAN-D4": -92.7}, {"member": "HfF4 + Si2H6 → Hf(SiH3)F3 + SiH3F", "ωB97M-V": 91.0, "PW6B95-D3(BJ)": 92.0, "PBE0-D3(BJ)": 97.1, "r²SCAN-D4": 100.2}, {"member": "InF3 + Si2H6 → In(SiH3)F2 + SiH3F", "ωB97M-V": -151.3, "PW6B95-D3(BJ)": -149.6, "PBE0-D3(BJ)": -141.8, "r²SCAN-D4": -143.8}, {"member": "MoF5 + Si2H6 → Mo(SiH3)F4 + SiH3F", "note": "Its own record has doubts.", "ωB97M-V": -67.3, "PW6B95-D3(BJ)": -62.4, "PBE0-D3(BJ)": -50.6, "r²SCAN-D4": -43.5}, {"member": "MoF6 + Si2H6 → Mo(SiH3)F5 + SiH3F", "ωB97M-V": -60.7, "PW6B95-D3(BJ)": -52.5, "PBE0-D3(BJ)": -33.1, "r²SCAN-D4": -9.0}, {"member": "MoO2F2 + Si2H6 → MoO2(SiH3)F + SiH3F", "note": "Its own record has doubts.", "ωB97M-V": -20.7, "PW6B95-D3(BJ)": -16.4, "PBE0-D3(BJ)": -7.1, "r²SCAN-D4": 2.4}, {"member": "MoOF4 + Si2H6 → MoO(SiH3)F3 + SiH3F", "note": "Its own record has doubts.", "ωB97M-V": -42.8, "PW6B95-D3(BJ)": -36.5, "PBE0-D3(BJ)": -23.9, "r²SCAN-D4": -9.1}, {"member": "NbF5 + Si2H6 → Nb(SiH3)F4 + SiH3F", "note": "Its own record has doubts.", "ωB97M-V": 27.0, "PW6B95-D3(BJ)": 28.3, "PBE0-D3(BJ)": 38.3, "r²SCAN-D4": 45.8}, {"member": "ReF6 + Si2H6 → Re(SiH3)F5 + SiH3F", "note": "Its own record has doubts.", "ωB97M-V": -86.1, "PW6B95-D3(BJ)": -77.9, "PBE0-D3(BJ)": -60.0, "r²SCAN-D4": -46.3}, {"member": "RuF5 + Si2H6 → Ru(SiH3)F4 + SiH3F (RuF5 as a quartet) (Ru(SiH3)F4 as a quartet)", "note": "Its own record has doubts.", "ωB97M-V": -317.6, "PW6B95-D3(BJ)": -299.5, "PBE0-D3(BJ)": -281.3, "r²SCAN-D4": -258.4}, {"member": "RuOF4 + Si2H6 → RuO(SiH3)F3 + SiH3F", "note": "Its own record has doubts.", "ωB97M-V": -245.6, "PW6B95-D3(BJ)": -232.7, "PBE0-D3(BJ)": -215.8, "r²SCAN-D4": -196.6}, {"member": "SiF4 + Si2H6 → SiH3SiF3 + SiH3F", "ωB97M-V": 26.7, "PW6B95-D3(BJ)": 27.4, "PBE0-D3(BJ)": 30.5, "r²SCAN-D4": 33.2}, {"member": "TaF5 + Si2H6 → Ta(SiH3)F4 + SiH3F", "ωB97M-V": 44.4, "PW6B95-D3(BJ)": 45.1, "PBE0-D3(BJ)": 52.9, "r²SCAN-D4": 57.8}, {"member": "TiF4 + Si2H6 → Ti(SiH3)F3 + SiH3F", "ωB97M-V": 60.2, "PW6B95-D3(BJ)": 64.0, "PBE0-D3(BJ)": 74.5, "r²SCAN-D4": 81.3}, {"member": "WF6 + Si2H6 → W(SiH3)F5 + SiH3F", "ωB97M-V": 29.2, "PW6B95-D3(BJ)": 32.0, "PBE0-D3(BJ)": 44.9, "r²SCAN-D4": 55.4}, {"member": "WOF4 + Si2H6 → WO(SiH3)F3 + SiH3F", "note": "Its own record has doubts.", "ωB97M-V": -4.4, "PW6B95-D3(BJ)": -0.5, "PBE0-D3(BJ)": 8.5, "r²SCAN-D4": 17.0}, {"member": "ZrF4 + Si2H6 → Zr(SiH3)F3 + SiH3F", "ωB97M-V": 96.6, "PW6B95-D3(BJ)": 97.1, "PBE0-D3(BJ)": 102.7, "r²SCAN-D4": 105.4}], "agreement": {"margin": 4.0, "all methods": {"on_each_member's_sign": {"agree": 16, "disagree": 1, "too_close_to_tell": 1}, "on_each_pair's_order": {"agree": 145, "disagree": 2, "too_close_to_tell": 6}}, "PW6B95-D3(BJ) against ωB97M-V": {"on_each_member's_sign": {"agree": 17, "disagree": 0, "too_close_to_tell": 1}, "on_each_pair's_order": {"agree": 149, "disagree": 0, "too_close_to_tell": 4}, "mean_difference": 4.59, "mean_absolute_difference_as_percent_of_the_mean_size": 5.5, "mean_absolute_difference_in_changes_between_members_as_percent_of_their_mean_size": 4.1}, "PBE0-D3(BJ) against ωB97M-V": {"on_each_member's_sign": {"agree": 17, "disagree": 1}, "on_each_pair's_order": {"agree": 148, "disagree": 1, "too_close_to_tell": 4}, "mean_difference": 15.0, "mean_absolute_difference_as_percent_of_the_mean_size": 17.9, "mean_absolute_difference_in_changes_between_members_as_percent_of_their_mean_size": 8.7}, "r²SCAN-D4 against ωB97M-V": {"on_each_member's_sign": {"agree": 16, "disagree": 1, "too_close_to_tell": 1}, "on_each_pair's_order": {"agree": 145, "disagree": 2, "too_close_to_tell": 6}, "mean_difference": 23.7, "mean_absolute_difference_as_percent_of_the_mean_size": 28.4, "mean_absolute_difference_in_changes_between_members_as_percent_of_their_mean_size": 15.3}}}, {"quantity": "the enthalpy of the fastest path's highest saddle over the free reactants at 298 K, in kJ/mol", "methods_and_checks": ["Single points in def2-TZVPD in PySCF, on ωB97X-D3(BJ) structures (or in a few cases ωB97X-V's) that the learned potential OrbMol-v2 proposed, with harmonic thermal terms. Each is one reaction of free molecules in the gas, which was listed by rule, and the pair may react faster in another way. Against measurements on small molecules, ωB97M-V missed three of our five marks. Its reaction enthalpies are off by 7 kJ/mol on average (8%) in 27 cases with no transition metal, which passed, and by 20 (24%) in 14 with one, which missed. Its 16 rates of abstraction are off threefold on average, which passed. Its 12 other rates are off twentyfold, and their changes between like cases by 106%, which missed. The worst are its only two of transition metals: Ti(NMe2)4 with NH3 is ten million times too slow, for no known reason, and Fe(CO)4 with H2, which changes spin, 20,000 times too fast. Its 20 activation energies are off by 7 kJ/mol (42%), which missed. In that order CCSD(T), which lacks that Ti case, is off by 6%, 16%, elevenfold, eightfold and 21%. Four more cases have no calculated rate. Nearly all the rates are of silanes and germanes, and none is of Mo, W, Ru, Rh or Ir, nor of an exchange between centres, a silylation, an addition to an oxo or a transfer of O."], "members": [{"member": "AlF3 + Si2H6 → Al(SiH3)F2 + SiH3F", "ωB97M-V": 70.9, "PW6B95-D3(BJ)": 62.5, "PBE0-D3(BJ)": 62.8, "r²SCAN-D4": 60.6}, {"member": "GaF3 + Si2H6 → Ga(SiH3)F2 + SiH3F", "ωB97M-V": 31.6, "PW6B95-D3(BJ)": 25.3, "PBE0-D3(BJ)": 26.1, "r²SCAN-D4": 18.3}, {"member": "HfF4 + Si2H6 → Hf(SiH3)F3 + SiH3F", "ωB97M-V": 132.3, "PW6B95-D3(BJ)": 124.3, "PBE0-D3(BJ)": 132.0, "r²SCAN-D4": 128.0}, {"member": "InF3 + Si2H6 → In(SiH3)F2 + SiH3F", "ωB97M-V": 11.1, "PW6B95-D3(BJ)": 2.7, "PBE0-D3(BJ)": 4.4, "r²SCAN-D4": -0.6}, {"member": "MoF5 + Si2H6 → Mo(SiH3)F4 + SiH3F", "note": "Its own record has doubts.", "ωB97M-V": 27.4, "PW6B95-D3(BJ)": 11.5, "PBE0-D3(BJ)": 24.7, "r²SCAN-D4": 22.4}, {"member": "MoF6 + Si2H6 → Mo(SiH3)F5 + SiH3F", "ωB97M-V": 162.0, "PW6B95-D3(BJ)": 143.5, "PBE0-D3(BJ)": 160.0, "r²SCAN-D4": 160.1}, {"member": "MoO2F2 + Si2H6 → MoO2(SiH3)F + SiH3F", "note": "Its own record has doubts.", "ωB97M-V": 124.6, "PW6B95-D3(BJ)": 110.1, "PBE0-D3(BJ)": 118.1, "r²SCAN-D4": 118.6}, {"member": "NbF5 + Si2H6 → Nb(SiH3)F4 + SiH3F", "note": "Its own record has doubts.", "ωB97M-V": 95.3, "PW6B95-D3(BJ)": 78.7, "PBE0-D3(BJ)": 89.2, "r²SCAN-D4": 86.8}, {"member": "SiF4 + Si2H6 → SiH3SiF3 + SiH3F", "ωB97M-V": 228.5, "PW6B95-D3(BJ)": 218.0, "PBE0-D3(BJ)": 223.0, "r²SCAN-D4": 221.2}, {"member": "TaF5 + Si2H6 → Ta(SiH3)F4 + SiH3F", "ωB97M-V": 101.5, "PW6B95-D3(BJ)": 88.7, "PBE0-D3(BJ)": 98.1, "r²SCAN-D4": 95.4}, {"member": "TiF4 + Si2H6 → Ti(SiH3)F3 + SiH3F", "ωB97M-V": 153.4, "PW6B95-D3(BJ)": 139.6, "PBE0-D3(BJ)": 149.3, "r²SCAN-D4": 143.4}, {"member": "WF6 + Si2H6 → W(SiH3)F5 + SiH3F", "ωB97M-V": 192.2, "PW6B95-D3(BJ)": 175.7, "PBE0-D3(BJ)": 189.8, "r²SCAN-D4": 188.4}, {"member": "ZrF4 + Si2H6 → Zr(SiH3)F3 + SiH3F", "ωB97M-V": 134.7, "PW6B95-D3(BJ)": 125.1, "PBE0-D3(BJ)": 133.1, "r²SCAN-D4": 128.5}], "agreement": {"margin": 4.0, "all methods": {"on_each_member's_sign": {"agree": 12, "disagree": 0, "too_close_to_tell": 1}, "on_each_pair's_order": {"agree": 75, "disagree": 1, "too_close_to_tell": 2}}, "PW6B95-D3(BJ) against ωB97M-V": {"on_each_member's_sign": {"agree": 12, "disagree": 0, "too_close_to_tell": 1}, "on_each_pair's_order": {"agree": 76, "disagree": 0, "too_close_to_tell": 2}, "mean_difference": -12.3, "mean_absolute_difference_as_percent_of_the_mean_size": 10.9, "mean_absolute_difference_in_changes_between_members_as_percent_of_their_mean_size": 6.1}, "PBE0-D3(BJ) against ωB97M-V": {"on_each_member's_sign": {"agree": 13, "disagree": 0}, "on_each_pair's_order": {"agree": 76, "disagree": 0, "too_close_to_tell": 2}, "mean_difference": -4.22, "mean_absolute_difference_as_percent_of_the_mean_size": 3.7, "mean_absolute_difference_in_changes_between_members_as_percent_of_their_mean_size": 3.6}, "r²SCAN-D4 against ωB97M-V": {"on_each_member's_sign": {"agree": 12, "disagree": 0, "too_close_to_tell": 1}, "on_each_pair's_order": {"agree": 76, "disagree": 1, "too_close_to_tell": 1}, "mean_difference": -7.26, "mean_absolute_difference_as_percent_of_the_mean_size": 6.4, "mean_absolute_difference_in_changes_between_members_as_percent_of_their_mean_size": 5.1}}}]}